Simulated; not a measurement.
{"formula": "Y17Mg11Pt8", "space_group": "Pmmm", "property": "orbital make-up of the electronic states", "method": {"name": "r²SCAN, with Löwdin's projections of the states", "program": "our DFT code", "known_error": "In our tests on 61 crystals, our DFT code and VASP agreed within 0.05 eV on a centre and 1 point on a share nine times in ten, but another choice of orbitals often changes a share by 10 to 60% of itself, and typically moves a centre by 0.1 eV, or by 0.3 for an early metal's d and 0.7 for a metal's p."}, "notes": ["Our DFT code projects the states on free atoms' orbitals, made orthogonal by Löwdin's method, and our own script averages over energy, so counts and shares are approximate.", "A shell's centre is the mean energy of the middle 80% of its filled states, over all its element's atoms, and its marks are the means around their 10% and 90% points. Its count includes its share of the bonds, so a formally empty shell has one too.", "Energies are from the Fermi level, and states are counted down to −12 eV, or −17 for Y 4d. A shell may have gaps between its marks, so its centre is a mean and needn't be a level. Weight in a distant band can pull a mark far out, and the centre too.", "Densities of states are of both spins, and are converged to about 5%, except beside narrow peaks and in dips. Those at the Fermi level are averaged over about 0.1 eV, so beside a steep edge they take in its tail.", "The rest of the states lies in shells that aren't named, such as most elements' outer s, or in no orbital, as between the atoms. Most metals' empty p shells aren't projected on, so their neighbours' counts and shares take in part of that weight.", "The d shell of Y is wide enough to take in part of the neighbours' states, so its weight in the filled states and at the Fermi level can be too high.", "These states are calculated without spin–orbit coupling, which would split Pt 5d."], "values": {"filled_shells": {"Y 4d": {"electrons_per_atom": 2.3, "centre_eV": -1.88, "lower_mark_eV": -4.2, "upper_mark_eV": -0.2}, "Pt 5d": {"electrons_per_atom": 9.0, "centre_eV": -3.62, "lower_mark_eV": -4.2, "upper_mark_eV": -2.7}}, "states_at_the_fermi_level_per_eV_per_atom": 0.73, "mean_states_per_eV_per_atom_in_ranges_from_the_fermi_level": {"−1.5 to 0 eV": 0.59, "−0.3 to 0 eV": 0.76, "0 to 0.3 eV": 0.73, "0 to 1.5 eV": 0.67}, "shares_at_the_fermi_level_percent": {"Y 4d": 65, "Pt 5d": 4, "the rest": 31}, "states_at_the_fermi_level_per_eV_per_atom_of_its_element": {"Y 4d": 1.0, "Pt 5d": 0.13}}, "structure": {"cell": {"a": 3.735, "b": 11.026, "c": 22.02}, "sites": [["Y", "1a", 0, 0, 0], ["Y", "2o", 0.5, 0.2803, 0], ["Y", "2p", 0.5, 0.2601, 0.5], ["Y", "2s", 0.5, 0, 0.14], ["Y", "2s", 0.5, 0, 0.3705], ["Y", "4v", 0.5, 0.3237, 0.1647], ["Y", "4v", 0.5, 0.3324, 0.3361], ["Mg", "1c", 0, 0, 0.5], ["Mg", "2r", 0, 0.5, 0.0735], ["Mg", "2r", 0, 0.5, 0.2482], ["Mg", "2r", 0, 0.5, 0.4303], ["Mg", "4u", 0, 0.1421, 0.2555], ["Pt", "4u", 0, 0.1922, 0.0955], ["Pt", "4u", 0, 0.195, 0.402]], "relaxed_in": "r²SCAN", "starting_structure": "a guess, made by putting other elements into another crystal's structure, and relaxing or resizing it with learned potentials"}, "ground_state": {"method": "r²SCAN", "program": "our DFT code", "energy_above_hull_meV_per_atom": 6, "magnetic_order": "none"}, "notes_on_the_results": {"notes": ["Within 1.5 eV of the Fermi level the density of states, per eV and atom and averaged over about 0.1 eV, is highest (0.85) at the upper end of that range. Within 1.5 eV of the Fermi level it is lowest (0.32) at −1.45 eV."]}, "run_times": {"this_property": ["Our DFT code, r²SCAN single point with density of states (36 atoms, 120 k-points, 324-point k-mesh for the density of states): 5.3 min on 16 vCPUs (Intel Xeon)."]}}